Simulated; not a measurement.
{"series": "Ordered monolayers: R = 11-hydroxyundecyl; bare GaN(10-10); 2.43 molecules per nm²", "what_changes": "the head", "about": "These values are gathered from the members' own records, and the series may have further members that aren't given here. A pair of members is compared in the methods that have both. The methods disagree on it if two put it in opposite orders, each by more than any stated margin, and it's otherwise too close to tell if one is within that margin. Signs are counted likewise. A percentage is null where the mean size is within the margin. Agreement between methods doesn't show that they're right.", "quantities": [{"quantity": "the energy of the equation, per molecule, in eV", "methods_and_checks": ["Plane-wave PAW DFT in VASP 6.6.1, at 0 K with no vibrations. rev-vdW-DF2 relaxed the structures, and r²SCAN+rVV10, optB88-vdW and BEEF-vdW are single points on those. These calculations missed our marks against measured monolayers, as their changes of work function are off by 69 to 87%, mostly too negative, and their energies are unchecked. A second, harder search of 55 random layers found a packing over 0.1 eV lower for 3 of them, by up to 0.3 eV (16%). It moved their changes of work function, which depend strongly on the packing, by about 0.14 eV (12%) on average, and by up to 1.6 eV."], "members": [{"member": "R–COOH → RCOO* + H*", "rev-vdW-DF2": -4.22, "r²SCAN+rVV10": -4.57, "optB88-vdW": -4.74, "BEEF-vdW": -3.84}, {"member": "R–PO(OH)₂ → RPO₃H* + H*", "note": "Protons moved as it relaxed. In each cell the molecules have given 4 to the face, where by the equation they give 2. The values are of the relaxed structure.", "rev-vdW-DF2": -5.87, "r²SCAN+rVV10": -6.33, "optB88-vdW": -6.43, "BEEF-vdW": -5.28}, {"member": "R–SH → RS* + H*", "rev-vdW-DF2": -3.56, "r²SCAN+rVV10": -3.78, "optB88-vdW": -3.99, "BEEF-vdW": -3.2}], "agreement": {"margin": 0.1, "all methods": {"on_each_member's_sign": {"agree": 3, "disagree": 0}, "on_each_pair's_order": {"agree": 3, "disagree": 0}}, "r²SCAN+rVV10 against rev-vdW-DF2": {"on_each_member's_sign": {"agree": 3, "disagree": 0}, "on_each_pair's_order": {"agree": 3, "disagree": 0}, "mean_difference": -0.343, "mean_absolute_difference_as_percent_of_the_mean_size": 7.5, "mean_absolute_difference_in_changes_between_members_as_percent_of_their_mean_size": 10.4}, "optB88-vdW against rev-vdW-DF2": {"on_each_member's_sign": {"agree": 3, "disagree": 0}, "on_each_pair's_order": {"agree": 3, "disagree": 0}, "mean_difference": -0.503, "mean_absolute_difference_as_percent_of_the_mean_size": 11.1, "mean_absolute_difference_in_changes_between_members_as_percent_of_their_mean_size": 5.6}, "BEEF-vdW against rev-vdW-DF2": {"on_each_member's_sign": {"agree": 3, "disagree": 0}, "on_each_pair's_order": {"agree": 3, "disagree": 0}, "mean_difference": 0.443, "mean_absolute_difference_as_percent_of_the_mean_size": 9.7, "mean_absolute_difference_in_changes_between_members_as_percent_of_their_mean_size": 10.0}}}, {"quantity": "the change of work function, in eV", "methods_and_checks": ["Plane-wave PAW DFT in VASP 6.6.1, at 0 K with no vibrations. rev-vdW-DF2 relaxed the structures, and r²SCAN+rVV10, optB88-vdW and BEEF-vdW are single points on those. These calculations missed our marks against measured monolayers, as their changes of work function are off by 69 to 87%, mostly too negative, and their energies are unchecked. A second, harder search of 55 random layers found a packing over 0.1 eV lower for 3 of them, by up to 0.3 eV (16%). It moved their changes of work function, which depend strongly on the packing, by about 0.14 eV (12%) on average, and by up to 1.6 eV."], "members": [{"member": "R–COOH → RCOO* + H*", "rev-vdW-DF2": -1.4, "r²SCAN+rVV10": -1.38, "optB88-vdW": -1.39, "BEEF-vdW": -1.31}, {"member": "R–PO(OH)₂ → RPO₃H* + H*", "note": "Protons moved as it relaxed. In each cell the molecules have given 4 to the face, where by the equation they give 2. The values are of the relaxed structure.", "rev-vdW-DF2": 1.77, "r²SCAN+rVV10": 1.88, "optB88-vdW": 1.8, "BEEF-vdW": 1.93}, {"member": "R–SH → RS* + H*", "rev-vdW-DF2": -0.16, "r²SCAN+rVV10": -0.1, "optB88-vdW": -0.15, "BEEF-vdW": -0.07}], "agreement": {"margin": 0.3, "all methods": {"on_each_member's_sign": {"agree": 2, "disagree": 0, "too_close_to_tell": 1}, "on_each_pair's_order": {"agree": 3, "disagree": 0}}, "r²SCAN+rVV10 against rev-vdW-DF2": {"on_each_member's_sign": {"agree": 2, "disagree": 0, "too_close_to_tell": 1}, "on_each_pair's_order": {"agree": 3, "disagree": 0}, "mean_difference": 0.0633, "mean_absolute_difference_as_percent_of_the_mean_size": 5.7, "mean_absolute_difference_in_changes_between_members_as_percent_of_their_mean_size": 2.8}, "optB88-vdW against rev-vdW-DF2": {"on_each_member's_sign": {"agree": 2, "disagree": 0, "too_close_to_tell": 1}, "on_each_pair's_order": {"agree": 3, "disagree": 0}, "mean_difference": 0.0167, "mean_absolute_difference_as_percent_of_the_mean_size": 1.5, "mean_absolute_difference_in_changes_between_members_as_percent_of_their_mean_size": 0.6}, "BEEF-vdW against rev-vdW-DF2": {"on_each_member's_sign": {"agree": 2, "disagree": 0, "too_close_to_tell": 1}, "on_each_pair's_order": {"agree": 3, "disagree": 0}, "mean_difference": 0.113, "mean_absolute_difference_as_percent_of_the_mean_size": 10.2, "mean_absolute_difference_in_changes_between_members_as_percent_of_their_mean_size": 2.2}}}]}